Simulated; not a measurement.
{"material": "Pca2₁ ZrO₂(100) on P4₃2₁2 SiO₂(001)", "family": "junctions of semiconductors and insulators", "design": {"substrate": "SiO2 P4_32_12", "film": "ZrO2 Pca2_1", "fit": 1}, "method": "One abrupt interface between two stoichiometric slabs in vacuum, at 0 K, with the film strained to the substrate. Indices are on the axes of each space group's standard setting. Each crystal was relaxed beforehand in r²SCAN+rVV10 in VASP. The learned potential PET-MAD ranked its faces and endings, and with D3 chose the arrangement, and but for magnetic metals and some other magnets set the film's thinning and inner displacements and each slab's far face, which DFT holds as they are. r²SCAN+rVV10 in our DFT code (PAW, 480 eV, dipole correction) relaxed up to 6 Å on each side of the interface, and the same atoms of each slab alone, for up to three pairs of endings. The values are those of the pair with the highest work of separation less the cost of its two cuts, which is the potential's less what the bare slabs gain in DFT. That pair's bare substrate is then looked up in a table, made once beforehand, of the slabs that this library's calculations relaxed for the same cut of that face. The lowest in the same cell and on the same k-mesh is taken, unless one on another mesh, or in a smaller cell that tiles this one, is clearly lower. Any with more paired anions is passed over. The table's slab is run as it stands, in this cell and on this k-mesh, and here it's 0.68 J/m² lower than the search's own. So the work of separation, the substrate's bare levels and the dipole are that slab's. The bare film is the search's own, and may not be its lowest. The field that carries the joined cell's band edges to the interface is still fitted with the search's own slab. Band edges are those of the unstrained bulk crystals in HSE06, plus any spin–orbit shift, lined up by the atoms' potentials in each slab's middle, and followed to the interface along any field there. The spin–orbit shifts of ZrO₂ are from r²SCAN in VASP.", "check_against_measurements": {"summary": "The valence offsets were compared with published measurements on 103 pairs, whatever face was measured, and the conduction offsets on 40, many of them derived from measured gaps. They were 0.91 and 0.93 eV off (root mean square). Half of the valence offsets were within 0.38 eV, but 19 missed by over 1 eV, and the worst by 3.9 eV. Sorted afterwards, those with a face that is said to be made neutral by a partly filled plane, or with a warning of a field, did no better than predicting no change, and those with a gap of over 6 eV were about 1.2 eV off. The work and the dipole are unchecked. About a fifth of the library was added after this comparison: most of its magnets, ordered alloys and semimetals, every crystal of over 24 atoms, and those with Pr, Nd or a noble gas.", "properties": {"valence offset": {"bar": "missed, with a mean error in a change of 0.92 eV, against a bar of 0.35 and 1.76 for predicting no change", "least_change_taken_as_resolved": "0.95 eV"}, "conduction offset": {"bar": "missed, with a mean error in a change of 0.70 eV, against a bar of 0.35 and 1.42 for predicting no change", "least_change_taken_as_resolved": "0.95 eV"}}}, "warnings": ["Only those faces of SiO₂ that have small cells were tried, so it may have one of lower energy.", "This form of SiO₂ is keatite, and not cristobalite.", "Nothing tests how far the two crystals would react in time, or whether this interface could be grown. Other faces, endings or oxygen contents can give very different values."], "caution": "Some of these results are doubtful; see the notes after them.", "substrate": {"formula": "SiO2", "space_group": "P4_32_12", "lattice_lengths_A": [7.518, 7.518, 8.595], "face": "(001)", "cells_in_the_ending": 1, "outer_planes_before_relaxing": "O, O at 0.5 Å, O at 0.8 Å, Si₃ at 1.3 Å (the cut goes through a plane of O₂, and leaves it partly filled, with O)", "on_the_relaxed_bare_face": "each element's outermost atom lies at a depth of 0.0 Å for O and 1.1 Å for Si", "hse06_gap_eV": 7.59, "r2scan_rvv10_gap_without_spin_orbit_coupling_eV": 6.26, "spin_orbit_coupling_included": false, "bare_ionisation_energy_eV": 9.69, "bare_electron_affinity_eV": 2.1}, "film": {"formula": "ZrO2", "space_group": "Pca2_1", "lattice_lengths_A": [5.272, 5.064, 5.085], "face": "(100)", "cells_in_the_ending": 1, "outer_planes_before_relaxing": "O, O at 0.5 Å, Zr at 1.1 Å, Zr at 1.4 Å (the cut goes through a plane of O₂, and leaves it partly filled, with O)", "on_the_relaxed_bare_face": "each element's outermost atom lies at a depth of 0.0 Å for O and 0.8 Å for Zr", "note": "The lattice lengths are the unstrained crystal's, and the bare levels the strained film's.", "hse06_gap_eV": 5.5, "r2scan_rvv10_gap_without_spin_orbit_coupling_eV": 4.39, "spin_orbit_coupling_included": true, "bare_ionisation_energy_eV": 8.48, "bare_electron_affinity_eV": 2.98}, "fit": "2 cells of ZrO₂(100) on 1 of SiO₂(001), with [01-1] along [100], in 56.5 Å² and 165 atoms; the film is strained by +5.0% and +4.5% in the plane and −3.0% along its normal", "values": {"valence_offset_eV": 0.41, "conduction_offset_eV": -1.68, "work_of_separation_J_per_m2": 2.45, "shortest_distance_across_A": 1.6, "interface_dipole_eV": -0.8, "alignment": "straddling (type I), with the lower conduction edge in ZrO₂ and the higher valence edge in ZrO₂"}, "standard_errors": {}, "definitions": {"valence_offset_eV": "The film's valence edge less the substrate's.", "conduction_offset_eV": "The film's conduction edge less the substrate's.", "work_of_separation_J_per_m2": "The energy to part the interface into two relaxed slabs, with the film still strained.", "shortest_distance_across_A": "The shortest distance between an atom of the substrate and one of the film.", "interface_dipole_eV": "How far joining raises the film's levels against the substrate's, from where a common vacuum level puts them."}, "search": ["the learned potential PET-MAD, with D3's dispersion, relaxed 128 placings of 2 pairs of endings, and has a work of separation of 3.13 J/m² for this one, against its own bare slabs", "SiO₂ ends, before relaxing and in one cell of its face, in O, O at 0.5 Å, O at 0.8 Å, Si₃ at 1.3 Å (the cut goes through a plane of O₂, and leaves it partly filled, with O)", "ZrO₂ ends, before relaxing and in one cell of its face, in O, O at 0.5 Å, Zr at 1.1 Å, Zr at 1.4 Å (the cut goes through a plane of O₂, and leaves it partly filled, with O)"], "other_endings": ["with SiO₂ ending in O, O at 0.5 Å, O at 0.9 Å, Si₃ at 1.3 Å (the cut goes through a plane of O₂, and leaves it partly filled, with O), the search's own cells rank 0.23 J/m² behind in the same DFT, and that pair was taken no further"], "bonding": "shortest distance across 1.60 Å (O–Si, the film's atom first); contacts within 1.17 times their covalent radii and 0.7 Å of both atoms' shortest: O–Si 3.5 per nm² at 1.60–1.63 Å, Zr–O 7.1 per nm² at 2.01–2.62 Å", "structure": {"cell_A": [[7.518, 0.0, 0.0], [0.0, 7.518, 0.0], [0.0, 0.0, 50.4]], "symbols": "O O O Si Si Si O O O O O O Si Si Si O O O O O O Si Si Si O O O O O O Si Si Si O O O O O O Si Si Si O O O O O O Si Si Si O O O O O O Si Si Si O O O O O O Si Si Si O O O O O O Si Si Si O O O O O Zr Zr O O O O Zr Zr O O O O Zr Zr O O O O Zr Zr O O O O Zr Zr O O O O Zr Zr O O O O Zr Zr O O O O Zr Zr O O O O Zr Zr O O O O Zr Zr O O O O Zr Zr O O O O Zr Zr O O O O Zr Zr O O O O Zr Zr O O", "substrate_atoms": 81, "positions_from_the_learned_potential_A": [[5.37, 6.28, 6.77], [0.96, 2.48, 8.17], [0.59, 6.91, 7.14], [1.91, 6.71, 7.95], [6.45, 6.85, 7.68], [7.02, 2.24, 8.5], [6.21, 0.91, 8.21], [2.8, 0.4, 8.41], [2.41, 5.28, 8.37], [6.76, 6.01, 9.09], [6.08, 3.35, 9.17], [3.2, 2.93, 9.38], [2.87, 1.4, 9.72], [3.01, 4.48, 9.68], [6.02, 4.82, 9.88], [4.44, 5.11, 10.09], [4.16, 0.88, 10.54], [1.55, 1.1, 10.61], [1.93, 4.71, 10.85], [6.81, 4.72, 11.3], [6.63, 0.9, 11.42], [5.07, 0.9, 11.86], [0.64, 0.65, 11.87], [0.75, 5.07, 11.89], [0.88, 6.63, 12.3], [4.7, 7.08, 12.67], [4.78, 2.21, 12.75], [1.02, 1.55, 13.14], [0.94, 4.2, 13.22], [4.64, 4.65, 13.6], [4.66, 6.2, 14.01], [4.4, 3.12, 14.02], [1.32, 2.86, 14.03], [2.87, 2.88, 14.45], [3.32, 6.58, 14.82], [5.97, 6.49, 14.9], [5.31, 2.73, 15.29], [0.44, 2.82, 15.37], [0.89, 6.64, 15.74], [2.44, 6.62, 16.16], [6.88, 6.88, 16.17], [6.62, 2.44, 16.18], [6.64, 0.89, 16.59], [2.82, 0.44, 16.97], [2.73, 5.31, 17.05], [6.49, 5.97, 17.44], [6.58, 3.32, 17.52], [2.88, 2.87, 17.89], [2.86, 1.32, 18.31], [3.12, 4.4, 18.32], [6.2, 4.66, 18.33], [4.65, 4.64, 18.74], [4.2, 0.94, 19.12], [1.55, 1.02, 19.2], [2.21, 4.78, 19.59], [7.08, 4.7, 19.67], [6.63, 0.88, 20.04], [5.08, 0.91, 20.46], [0.64, 0.65, 20.47], [0.9, 5.09, 20.48], [0.89, 6.64, 20.89], [4.85, 7.06, 21.3], [4.66, 2.27, 21.23], [0.99, 1.59, 21.72], [0.93, 4.23, 21.84], [4.62, 4.67, 22.39], [4.93, 6.23, 22.69], [4.34, 3.09, 22.59], [1.27, 2.88, 22.64], [2.82, 2.88, 23.07], [3.86, 6.96, 23.62], [6.4, 6.31, 23.38], [5.29, 2.43, 23.7], [0.33, 2.81, 23.95], [1.29, 7.19, 24.15], [2.77, 6.98, 24.81], [7.33, 6.73, 24.64], [6.53, 2.29, 24.7], [6.67, 0.7, 25.17], [3.07, 0.68, 25.85], [7.46, 5.6, 25.79], [1.38, 5.2, 43.63], [1.31, 1.44, 43.48], [3.36, 1.46, 42.8], [7.03, 1.43, 42.68], [3.03, 3.27, 41.95], [3.03, 7.13, 41.94], [4.5, 1.45, 40.97], [0.34, 1.42, 40.72], [0.26, 3.42, 40.06], [0.23, 7.02, 39.95], [2.09, 2.85, 39.29], [6.01, 3.24, 38.98], [0.33, 5.12, 38.53], [0.12, 0.86, 38.16], [2.19, 1.44, 37.61], [5.84, 1.55, 37.3], [1.51, 3.24, 36.75], [2.0, 7.24, 36.27], [3.88, 1.61, 36.08], [7.15, 1.36, 35.6], [0.2, 3.43, 35.05], [0.31, 7.08, 34.75], [1.99, 2.74, 34.19], [5.99, 3.23, 33.71], [0.36, 5.11, 33.52], [0.12, 0.86, 33.04], [2.19, 1.44, 32.49], [5.84, 1.55, 32.19], [1.51, 3.24, 31.64], [1.99, 7.21, 31.19], [3.83, 1.6, 30.94], [7.23, 1.37, 30.47], [0.15, 3.45, 29.95], [0.3, 7.07, 29.61], [1.97, 2.96, 28.99], [5.97, 3.3, 28.75], [0.24, 5.06, 28.37], [0.12, 0.76, 27.81], [2.07, 1.43, 27.43], [5.66, 0.7, 27.24], [1.56, 3.03, 26.4], [2.75, 5.56, 25.55], [5.14, 1.44, 43.63], [5.07, 5.2, 43.48], [7.12, 5.22, 42.8], [3.27, 5.19, 42.68], [6.79, 7.03, 41.95], [6.79, 3.37, 41.94], [0.74, 5.21, 40.97], [4.1, 5.18, 40.72], [4.02, 7.18, 40.06], [3.99, 3.27, 39.95], [5.85, 6.6, 39.29], [2.25, 7.0, 38.98], [4.08, 1.36, 38.53], [3.87, 4.62, 38.16], [5.95, 5.2, 37.61], [2.08, 5.31, 37.3], [5.26, 7.0, 36.75], [5.76, 3.48, 36.27], [0.12, 5.36, 36.08], [3.39, 5.12, 35.6], [3.96, 7.19, 35.05], [4.07, 3.32, 34.75], [5.75, 6.5, 34.19], [2.24, 6.99, 33.71], [4.11, 1.35, 33.52], [3.87, 4.62, 33.04], [5.95, 5.2, 32.49], [2.08, 5.31, 32.19], [5.26, 7.0, 31.64], [5.75, 3.45, 31.22], [0.08, 5.37, 30.94], [3.44, 5.14, 30.46], [3.89, 7.21, 29.94], [4.09, 3.33, 29.62], [5.74, 6.91, 28.99], [2.18, 7.0, 28.62], [4.03, 1.37, 28.36], [3.93, 4.41, 27.82], [5.98, 4.77, 27.17], [1.99, 4.75, 27.16], [5.18, 6.5, 26.53], [6.07, 2.93, 26.12]], "relaxed_positions_A": [[5.37, 6.28, 6.77], [0.96, 2.48, 8.17], [0.59, 6.91, 7.14], [1.91, 6.71, 7.95], [6.45, 6.85, 7.68], [7.02, 2.24, 8.5], [6.21, 0.91, 8.21], [2.8, 0.4, 8.41], [2.41, 5.28, 8.37], [6.76, 6.01, 9.09], [6.08, 3.35, 9.17], [3.2, 2.93, 9.38], [2.87, 1.4, 9.72], [3.01, 4.48, 9.68], [6.02, 4.82, 9.88], [4.44, 5.11, 10.09], [4.16, 0.88, 10.54], [1.55, 1.1, 10.61], [1.93, 4.71, 10.85], [6.81, 4.72, 11.3], [6.63, 0.9, 11.42], [5.07, 0.9, 11.86], [0.64, 0.65, 11.87], [0.75, 5.07, 11.89], [0.88, 6.63, 12.3], [4.7, 7.08, 12.67], [4.78, 2.21, 12.75], [1.02, 1.55, 13.14], [0.94, 4.2, 13.22], [4.64, 4.65, 13.6], [4.66, 6.2, 14.01], [4.4, 3.12, 14.02], [1.32, 2.86, 14.03], [2.87, 2.88, 14.45], [3.32, 6.58, 14.82], [5.97, 6.49, 14.9], [5.31, 2.73, 15.29], [0.44, 2.82, 15.37], [0.89, 6.64, 15.74], [2.44, 6.62, 16.16], [6.88, 6.88, 16.17], [6.62, 2.44, 16.18], [6.64, 0.89, 16.59], [2.82, 0.44, 16.97], [2.73, 5.31, 17.05], [6.49, 5.97, 17.44], [6.58, 3.32, 17.52], [2.88, 2.87, 17.89], [2.86, 1.32, 18.31], [3.12, 4.4, 18.32], [6.2, 4.66, 18.33], [4.65, 4.64, 18.74], [4.2, 0.94, 19.12], [1.55, 1.02, 19.2], [2.21, 4.78, 19.59], [7.08, 4.7, 19.67], [6.63, 0.88, 20.04], [5.08, 0.9, 20.46], [0.64, 0.65, 20.47], [0.9, 5.09, 20.48], [0.89, 6.64, 20.89], [4.85, 7.05, 21.29], [4.66, 2.26, 21.24], [0.99, 1.59, 21.72], [0.93, 4.23, 21.84], [4.61, 4.66, 22.39], [4.92, 6.23, 22.67], [4.34, 3.08, 22.59], [1.27, 2.88, 22.64], [2.82, 2.87, 23.07], [3.84, 6.96, 23.61], [6.38, 6.31, 23.38], [5.29, 2.43, 23.71], [0.33, 2.81, 23.96], [1.27, 7.16, 24.11], [2.75, 6.98, 24.79], [7.32, 6.73, 24.63], [6.53, 2.29, 24.7], [6.68, 0.7, 25.17], [3.02, 0.69, 25.82], [7.45, 5.61, 25.8], [1.39, 5.19, 43.64], [1.31, 1.43, 43.48], [3.36, 1.45, 42.8], [7.04, 1.42, 42.68], [3.04, 3.26, 41.95], [3.03, 7.13, 41.94], [4.51, 1.45, 40.97], [0.35, 1.41, 40.72], [0.27, 3.41, 40.06], [0.23, 7.02, 39.95], [2.1, 2.84, 39.29], [6.01, 3.23, 38.98], [0.33, 5.11, 38.53], [0.12, 0.86, 38.16], [2.2, 1.43, 37.61], [5.85, 1.54, 37.3], [1.51, 3.23, 36.75], [2.01, 7.24, 36.27], [3.89, 1.6, 36.08], [7.15, 1.35, 35.6], [0.21, 3.42, 35.05], [0.32, 7.07, 34.75], [2.0, 2.74, 34.2], [6.0, 3.22, 33.71], [0.36, 5.1, 33.52], [0.12, 0.86, 33.04], [2.2, 1.43, 32.49], [5.85, 1.54, 32.19], [1.51, 3.23, 31.64], [2.0, 7.21, 31.18], [3.85, 1.59, 30.94], [7.22, 1.36, 30.47], [0.16, 3.44, 29.95], [0.32, 7.05, 29.62], [1.98, 2.95, 29.01], [5.97, 3.28, 28.74], [0.24, 5.06, 28.38], [0.15, 0.76, 27.82], [2.08, 1.43, 27.43], [5.69, 0.73, 27.25], [1.55, 3.05, 26.44], [2.75, 5.58, 25.56], [5.15, 1.44, 43.64], [5.07, 5.19, 43.48], [7.12, 5.21, 42.8], [3.28, 5.18, 42.68], [6.79, 7.02, 41.95], [6.79, 3.37, 41.94], [0.75, 5.21, 40.97], [4.11, 5.17, 40.72], [4.03, 7.17, 40.06], [3.99, 3.26, 39.95], [5.86, 6.6, 39.29], [2.26, 6.99, 38.98], [4.09, 1.35, 38.53], [3.88, 4.62, 38.16], [5.96, 5.19, 37.61], [2.09, 5.3, 37.3], [5.27, 6.99, 36.75], [5.76, 3.48, 36.27], [0.13, 5.36, 36.08], [3.39, 5.11, 35.6], [3.97, 7.18, 35.05], [4.08, 3.31, 34.75], [5.76, 6.49, 34.2], [2.24, 6.98, 33.71], [4.12, 1.34, 33.52], [3.88, 4.62, 33.04], [5.96, 5.19, 32.49], [2.09, 5.3, 32.19], [5.27, 6.99, 31.64], [5.76, 3.45, 31.22], [0.09, 5.37, 30.95], [3.44, 5.14, 30.46], [3.9, 7.19, 29.93], [4.09, 3.32, 29.63], [5.75, 6.9, 28.99], [2.19, 6.98, 28.6], [4.04, 1.37, 28.35], [3.94, 4.42, 27.83], [5.97, 4.79, 27.18], [2.0, 4.78, 27.17], [5.18, 6.53, 26.55], [6.07, 2.93, 26.12]], "largest_force_eV_per_A": 0.039}, "notes_on_the_results": {"warnings": ["Alone, the slab of SiO₂ has states deep in its gap, as a face that isn't fully reconstructed does. Its bare levels, the dipole and the work may therefore be far from a real surface's, and so may the line-up where the crystals hardly bond.", "In the slab of ZrO₂, the elements' potentials have shifted from the bulk's by amounts that differ by 0.53 eV, and their mean places its edges.", "ZrO₂'s bare levels, and so the dipole, are those of its partly filled plane, and may be far from a real surface's. So may the line-up, where the crystals hardly bond.", "The joined cell has rearranged, moving an atom of O in ZrO₂ by 1.9 Å, and another search could end elsewhere.", "The crystals have begun to react or mix, and the values include that. These atoms have lost at least half of their shortest bonds to their own crystal, and are bonded to the other: 1 O of ZrO₂ (from Zr to Si).", "Alone, the slab of SiO₂ has rearranged, moving an atom of O by 2.6 Å. Its bare levels are that slab's, and the work is measured against it.", "Alone, the slab of ZrO₂ has rearranged, moving an atom of O by 1.6 Å. Its bare levels are that slab's, and the work is measured against it.", "The method joins the film to the table's slab again only where under 0.5 J/m² of work is left, so this joined cell is the search's own, and may not be the lowest. A lower one would have a higher work, and could have another line-up and dipole.", "The comparison with measurements had each search's own bare slabs and joined cell, so it doesn't test a work that is found this way."]}, "run_times": ["structure search with the learned potential PET-MAD and D3 (165 atoms): 1,622 s on 16 vCPUs (AMD EPYC).", "r²SCAN+rVV10 potentials and edges of a bulk crystal in our DFT code, 2 runs (12 to 36 atoms): 8 to 17 s each on 16 vCPUs (Intel Xeon).", "HSE06 band edges of a bulk crystal in our DFT code (36 atoms): 9 s on 60 vCPUs (AMD EPYC).", "HSE06 band edges of a bulk crystal in our DFT code (12 atoms): 8 s on 16 vCPUs (AMD EPYC).", "r²SCAN+rVV10 relaxation of a slab in our DFT code, 5 runs (81 to 165 atoms): 36 to 137 s each on 16 vCPUs (AMD EPYC).", "r²SCAN+rVV10 single point of a slab in our DFT code, 5 runs (81 to 165 atoms): 45 to 161 s each on 16 vCPUs (AMD EPYC).", "r²SCAN+rVV10 single point of the table's slab in our DFT code (81 atoms): 51 s on 16 vCPUs (Intel Xeon).", "HSE06 band edges of SiO₂, at listed points and over the zone, in our DFT code (36 atoms): 16 s on 16 vCPUs (AMD EPYC).", "HSE06 band edges of ZrO₂, at listed points and over the zone, in our DFT code (12 atoms): 14 s on 16 vCPUs (AMD EPYC)."]}